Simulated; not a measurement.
{"series": "added X (4.1 per nm², or 2/3 for each (1×1) cell of the unreconstructed face), on bare GaN(10-10)", "what_changes": "the halogen X", "about": "These values are gathered from the members' own records, and the series may have further members that aren't given here. A pair of members is compared in the methods that have both. The methods disagree on it if two put it in opposite orders, each by more than any stated margin, and it's otherwise too close to tell if one is within that margin. Signs are counted likewise. A percentage is null where the mean size is within the margin. Agreement between methods doesn't show that they're right.", "quantities": [{"quantity": "the mean energy of 1/2 X₂(g) → X(surface), in eV", "methods_and_checks": ["r²SCAN+rVV10, on the lowest structures that a search on learned potentials and DFT's relaxations found. A mean or a change counts from the starting surface. RPBE, rev-vdW-DF2 and HSE06 are single points on the r²SCAN+rVV10 structures and lattice, and of those only rev-vdW-DF2 has dispersion. The cell keeps the untreated lattice, so a modified layer can be strained. Energies have no zero-point, thermal or spin–orbit terms, and none is a barrier. These values haven't been checked against measurements."], "members": [{"member": "F", "note": "Back bonds broken in the cell: 6. Added atoms that lie beneath a neighbour: 0. New bonds among the surface's own atoms: 1 Ga–N and 1 N–N. At least one group is held only by a long bond or hydrogen bond, which the counts of bonds, here and in the removals, can leave out. DFT also reached a lower structure, which doesn't count, as N₂ had come off it. The lowest that doesn't count lies 0.44 eV a cell below this one (3% of the first reaction's size). Formed, and still on the surface: 1 N₂.", "r²SCAN+rVV10": -3.4, "RPBE": -3.14, "rev-vdW-DF2": -3.26, "HSE06": -3.28}, {"member": "Cl", "note": "The added atoms lie on the surface, and break none of its back bonds.", "r²SCAN+rVV10": -1.61, "RPBE": -1.1, "rev-vdW-DF2": -1.45, "HSE06": -1.36}], "agreement": {"margin": 0.03, "all methods": {"on_each_member's_sign": {"agree": 2, "disagree": 0}, "on_each_pair's_order": {"agree": 1, "disagree": 0}}, "RPBE against r²SCAN+rVV10": {"on_each_member's_sign": {"agree": 2, "disagree": 0}, "on_each_pair's_order": {"agree": 1, "disagree": 0}, "mean_difference": 0.385, "mean_absolute_difference_as_percent_of_the_mean_size": 15.4, "mean_absolute_difference_in_changes_between_members_as_percent_of_their_mean_size": 14.0}, "rev-vdW-DF2 against r²SCAN+rVV10": {"on_each_member's_sign": {"agree": 2, "disagree": 0}, "on_each_pair's_order": {"agree": 1, "disagree": 0}, "mean_difference": 0.15, "mean_absolute_difference_as_percent_of_the_mean_size": 6.0, "mean_absolute_difference_in_changes_between_members_as_percent_of_their_mean_size": 1.1}, "HSE06 against r²SCAN+rVV10": {"on_each_member's_sign": {"agree": 2, "disagree": 0}, "on_each_pair's_order": {"agree": 1, "disagree": 0}, "mean_difference": 0.185, "mean_absolute_difference_as_percent_of_the_mean_size": 7.4, "mean_absolute_difference_in_changes_between_members_as_percent_of_their_mean_size": 7.3}}}, {"quantity": "the rise of the vacuum level over the slab's inside, in eV", "methods_and_checks": [{"for": ["F"], "about": "r²SCAN+rVV10, on the lowest structures that a search on learned potentials and DFT's relaxations found. A mean or a change counts from the starting surface. RPBE, rev-vdW-DF2 and HSE06 are single points on the r²SCAN+rVV10 structures and lattice, and of those only rev-vdW-DF2 has dispersion. The cell keeps the untreated lattice, so a modified layer can be strained. Energies have no zero-point, thermal or spin–orbit terms, and none is a barrier. These values haven't been checked against measurements. A rebuilt layer's shift of levels depends on the structure that its search ended in, which all the methods share. In 76 such layers a second search moved it by a mean 22% (0.24 eV) in r²SCAN+rVV10, and by up to 2 eV, with a change of sign. It moved 78 plain overlayers' shifts by a mean 4%, and seven of those by 0.05 to 0.5 eV."}, {"for": ["Cl"], "about": "r²SCAN+rVV10, on the lowest structures that a search on learned potentials and DFT's relaxations found. A mean or a change counts from the starting surface. RPBE, rev-vdW-DF2 and HSE06 are single points on the r²SCAN+rVV10 structures and lattice, and of those only rev-vdW-DF2 has dispersion. The cell keeps the untreated lattice, so a modified layer can be strained. Energies have no zero-point, thermal or spin–orbit terms, and none is a barrier. These values haven't been checked against measurements."}], "members": [{"member": "F", "r²SCAN+rVV10": 0.92, "RPBE": 0.89, "rev-vdW-DF2": 0.8, "HSE06": 1.05}, {"member": "Cl", "r²SCAN+rVV10": 0.92, "RPBE": 0.94, "rev-vdW-DF2": 0.83, "HSE06": 1.02}], "agreement": {"margin": 0.03, "all methods": {"on_each_member's_sign": {"agree": 2, "disagree": 0}, "on_each_pair's_order": {"agree": 0, "disagree": 0, "too_close_to_tell": 1}}, "RPBE against r²SCAN+rVV10": {"on_each_member's_sign": {"agree": 2, "disagree": 0}, "on_each_pair's_order": {"agree": 0, "disagree": 0, "too_close_to_tell": 1}, "mean_difference": -0.005, "mean_absolute_difference_as_percent_of_the_mean_size": 2.7, "mean_absolute_difference_in_changes_between_members_as_percent_of_their_mean_size": null}, "rev-vdW-DF2 against r²SCAN+rVV10": {"on_each_member's_sign": {"agree": 2, "disagree": 0}, "on_each_pair's_order": {"agree": 0, "disagree": 0, "too_close_to_tell": 1}, "mean_difference": -0.105, "mean_absolute_difference_as_percent_of_the_mean_size": 11.4, "mean_absolute_difference_in_changes_between_members_as_percent_of_their_mean_size": null}, "HSE06 against r²SCAN+rVV10": {"on_each_member's_sign": {"agree": 2, "disagree": 0}, "on_each_pair's_order": {"agree": 0, "disagree": 0, "too_close_to_tell": 1}, "mean_difference": 0.115, "mean_absolute_difference_as_percent_of_the_mean_size": 12.5, "mean_absolute_difference_in_changes_between_members_as_percent_of_their_mean_size": null}}}]}